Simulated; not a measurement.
{"property": "how strain changes a point defect's energies", "host": "bixbyite In2O3", "formula": "In2O3", "defect": "Sn on a site of In paired with an interstitial F", "symbol": "Sn_In–F_i", "method": "Plane-wave PAW DFT, in a supercell of 160 sites with one k-point away from Γ, Gaussian smearing of 0.01 eV and no symmetry, at 0 K and without vibrations, dispersion or spin–orbit coupling. Each charge starts from its own lowest site, structure and spin, which a search of many sites, rebonded shapes and random moves had found in r²SCAN and HSE06, without strain and with an older build. HSE06 relaxed the atoms to 0.005 eV/Å without strain, and to 0.01 at each strain of the series. DD-r²SCAN and r²SCAN each moved the atoms again, without strain. Each method has its own lattice and elastic constants, and its cutoff's middle is 510 eV in HSE06, 570 eV in DD-r²SCAN and 570 eV in r²SCAN. DD-r²SCAN is a dielectric-dependent global hybrid on r²SCAN, whose 23.2% of exact exchange is the inverse of r²SCAN's optical permittivity. Each relaxed cell was searched for lower electronic states. A strained one starts from the unstrained structure and magnetic order, so another form may come lower under strain. Dipoles come from the stress less the perfect supercell's, averaged over the defect's own symmetry.", "known_error": "Against measurements, and as a share of their mean size, HSE06 missed the volumes of 12 dopants in Si, Ge, GaAs and diamond by 20% on average, the pressure shifts of 16 levels in Si, Ge, GaAs and InP by 19%, and the traceless dipoles of 6 defects in Si and diamond by 26%, with every clear sign right. Most of those levels' shifts are largely the band's own. No other host was checked, and so no oxide or nitride.", "definitions": "Strain and stress are positive in tension. The conventional cell's a lies along x and its b in the plane of x and y, and tensors are listed as xx, yy, zz, yz, xz and xy. The elastic dipole is minus the formation energy's slope in the strain, with the atoms' chemical potentials fixed. The relaxation volume is that energy's slope in the pressure, where 1 Å³ is 6.24 meV/GPa. It's the crystal's change of volume at a fixed number of sites. An atom's listed neighbours are only its nearest, and may leave out bonds that are over about a tenth longer. Under biaxial strain the crystal is a film on the named plane with a free face, and under uniaxial stress a bar along the named direction with free sides, both by linear elasticity. Slopes are for the printed orientation under each equivalent plane or direction. The series takes at each sign the one that lowers the energy most, as if the defect could turn. The values hold only for the printed form and its copies under the host's symmetry. Any form on an unlike site or along an unlike bond wasn't strained, though it can lie close in energy and have slopes of the other sign.", "notes": ["By the search it can also take the charge +1, at which it wasn't strained."], "host_crystal": {"space_group": "Ia-3", "a_b_c_Å": {"HSE06": [10.139, 10.139, 10.139], "DD-r²SCAN": [10.079, 10.079, 10.079], "r²SCAN": [10.157, 10.157, 10.157]}, "volume_per_atom_Å3": {"HSE06": 13.03, "DD-r²SCAN": 12.8, "r²SCAN": 13.1}, "bulk_modulus_GPa": {"HSE06": 171, "DD-r²SCAN": 186, "r²SCAN": 169}, "elastic_constants_in_HSE06_GPa": {"C11": 260, "C12": 127, "C44": 67}, "band_gap_eV": {"HSE06": 2.64, "DD-r²SCAN": 3.67, "r²SCAN": 1.67}, "gap_under_pressure_meV_per_GPa": {"HSE06": 37.1, "DD-r²SCAN": 35.6, "r²SCAN": 33.7}}, "states": [{"charge": 0, "net_spin_μB": 0, "structure_in_HSE06": {"point_group_within_0.1_Å": "1", "in_words": "One Sn has 6 O at 2.00 to 2.10 Å, and lies on a site of In, which in the perfect crystal has 6 neighbours at a mean 2.18 Å. One F lies between the sites, with 3 In at 2.19 to 2.25 Å, 6 O at 2.44 to 2.61 Å and 1 In at 2.53 Å. The host's other largest moves are O by 0.31 Å.", "nearest_atoms_Å": ["Sn 1.77 0.76 0.76", "F -1.77 -0.76 -0.76", "O 0.55 -0.04 -0.61", "O 3.12 1.65 2.05", "O 0.84 -0.56 2.08", "O 0.45 2.12 1.66", "O 3.10 -0.61 -0.12", "O 2.67 2.08 -0.61", "In -0.51 -1.79 0.71", "In -0.85 0.71 -2.12", "In -3.28 -2.11 -1.75", "O -2.47 -0.62 -3.09", "O -1.98 -3.11 -0.12", "In -3.27 0.68 0.69", "O -1.90 1.80 -0.60", "O -1.96 -0.70 1.82", "O -4.38 -0.61 -0.69"]}, "Bader_charges_and_volumes_in_HSE06": "Sn +2.56 e and 10.2 Å³; F -0.81 e and 10.3 Å³; the perfect host's In +1.97 e and 12.1 Å³; the perfect host's O -1.32 e and 13.6 Å³", "elastic_dipole_eV": {"HSE06": [3.9, 4.8, 4.4, -2.2, 2.3, 1.1], "DD-r²SCAN": [3.8, 4.7, 4.3, -2.3, 2.3, 1.2], "r²SCAN": [3.7, 4.6, 4.2, -2.1, 2.1, 1.1]}, "relaxation_volume_Å3": {"HSE06": 4.1, "DD-r²SCAN": 3.7, "r²SCAN": 3.9}, "slopes_of_the_formation_energy": {"meV_per_%_of_biaxial_strain": {"(0 0 1)": {"HSE06": -45, "DD-r²SCAN": -42, "r²SCAN": -41}, "(0 1 0)": {"HSE06": -36, "DD-r²SCAN": -33, "r²SCAN": -33}, "(1 0 0)": {"HSE06": -53, "DD-r²SCAN": -52, "r²SCAN": -50}}, "meV_per_%_of_strain_under_uniaxial_stress": {"[1 1 0]": {"HSE06": -30, "DD-r²SCAN": -31, "r²SCAN": -28}, "[1 -1 0]": {"HSE06": 0, "DD-r²SCAN": 2, "r²SCAN": 0}, "[1 0 -1]": {"HSE06": 18, "DD-r²SCAN": 19, "r²SCAN": 17}, "[1 0 1]": {"HSE06": -43, "DD-r²SCAN": -41, "r²SCAN": -40}, "[0 1 -1]": {"HSE06": -48, "DD-r²SCAN": -48, "r²SCAN": -45}, "[0 1 1]": {"HSE06": 12, "DD-r²SCAN": 12, "r²SCAN": 11}}}}], "agreement_of_the_methods": "Each of the defect's volumes and slopes has 3 methods. Of the 9 that aren't close to zero, they agree on every sign, and their range is a median 7% of the largest size.", "series_in_HSE06": {"hydrostatic_pressure": {"volume_change_%": [-1.5, 0.0, 1.5], "pressure_GPa": [2.66, 0.0, -2.47], "band_gap_eV": [2.734, 2.637, 2.543], "charge_0": {"change_in_formation_energy_meV": [66, 0, -64], "mean_distance_from_Sn_to_its_6_nearest_O_Å": [2.067, 2.075, 2.083], "mean_distance_from_F_to_its_3_nearest_In_Å": [2.21, 2.216, 2.221]}}, "biaxial_strain_on_(0 0 1)_unless_another_is_named": {"strain_%": [-2.0, -1.0, 0.0, 1.0, 2.0], "stress_GPa": [-5.54, -2.7, 0.0, 2.56, 4.99], "volume_change_per_unit_strain": 1.02, "band_gap_eV": [2.72, 2.685, 2.637, 2.558, 2.467], "charge_0": {"plane": ["(0 1 0)", "(0 1 0)", null, "(1 0 0)", "(1 0 0)"], "change_in_formation_energy_meV": [107, 45, 0, -46, -77], "mean_distance_from_Sn_to_its_6_nearest_O_Å": [2.063, 2.069, 2.075, 2.079, 2.084], "mean_distance_from_F_to_its_3_nearest_In_Å": [2.206, 2.211, 2.216, 2.219, 2.217]}}, "uniaxial_stress_along_[1 1 0]_unless_another_is_named": {"strain_%": [-1.0, 0.0, 1.0], "stress_GPa": [-1.81, 0.0, 1.74], "volume_change_per_unit_strain": 0.35, "band_gap_eV": [2.654, 2.637, 2.612], "charge_0": {"direction": ["[1 0 -1]", null, "[0 1 -1]"], "change_in_formation_energy_meV": [-18, 0, -47], "mean_distance_from_Sn_to_its_6_nearest_O_Å": [2.073, 2.075, 2.076], "mean_distance_from_F_to_its_3_nearest_In_Å": [2.216, 2.216, 2.219]}}}, "run_times": ["HSE06 relaxation and search for lower states of the perfect supercell, in the DFT code (160 atoms): 33 s on one H200.", "HSE06 relaxation and search for lower states, in the DFT code (161 atoms): 36 s on one H100.", "HSE06 relaxations and searches for lower states under strain of the perfect supercell, in the DFT code (160 atoms): 53 s on one H100.", "HSE06 relaxations and searches for lower states under strain of the perfect supercell, in the DFT code, 4 runs (160 atoms): 51 to 111 s each on one H200.", "HSE06 relaxations and searches for lower states under strain, in the DFT code (161 atoms): 214 s on one H100.", "DD-r²SCAN relaxation and search for lower states of the perfect supercell, in the DFT code (160 atoms): 50 s on one H100.", "DD-r²SCAN relaxation and search for lower states, in the DFT code (161 atoms): 45 s on one H100.", "r²SCAN relaxation and search for lower states of the perfect supercell, in the DFT code (160 atoms): 91 s on 16 vCPUs (AMD EPYC).", "r²SCAN relaxation and search for lower states, in the DFT code (161 atoms): 141 s on 16 vCPUs (Intel Xeon 6975P-C)."]}